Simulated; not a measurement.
{"property": "segregation of a dopant, solute or vacancy to a planar fault", "host": "C", "host_structure": "diamond-cubic", "fault": "coherent twin boundary on (1 1 1)", "guest": "Tl on a site of C, at a charge of −1", "series": ["Guests on sites of C at the coherent twin boundary on (1 1 1) in diamond-cubic C"], "definition": "A segregation energy is that of the cell with the guest at a site, less that with it at the reference, 9.0 Å from the fault's middle. A negative one means that the fault binds the guest. The cell has a uniform background of opposite charge, and no free carriers. The record is for this charge alone, which needn't be the stable one.", "method": "r²SCAN, with plane waves and PAW, in a fixed periodic cell of 432 sites, in which the faults lie 19 Å apart and the guest 8.7 Å from its images. The learned potential PET-MAD, which knows no charge, relaxed 24 starts, with the guest or its neighbours pushed off each site. r²SCAN relaxed every atom, from each ideal site, shaken and without symmetry. The plane waves faded out smoothly about a cutoff of 390 eV, with Gaussian smearing of 0.01 eV, and energies are taken to zero width. The k-mesh was 3×3×1, shifted off Γ. The DFT code's search for lower electronic states ran on each final structure, and included magnetic ones. HSE06 and PBEsol repeated the main sites as single points on r²SCAN's structures, at 390 and 390 eV. The structures were scaled by 0.998 for PBEsol, which brings the pure host to that functional's own volume. There is no spin–orbit coupling, and no vibration or temperature. Neighbours are listed out to 1.88 Å, or to 1.22 times the nearest one's distance if that is more.", "known_errors": "No segregation energy has been checked against a measurement. Wider or longer cells moved ten guests' energies by 0.003 eV (3%) on average, and at most by 0.019. A search with about three times the starts, and harder shakes, changed one of 32 cases drawn at random by over 0.01 eV: an interstitial H, by 0.08. None of those guests had a lone pair.", "segregation_energy_on_the_site_nearest_the_fault's_middle_eV": {"r2SCAN": -0.637, "HSE06": -0.606, "PBEsol": -0.607}, "agreement": "The methods agree on the sign. They span 0.031, or 5% of their mean size.", "sites": [{"height_ang": -0.78, "segregation_energy_eV": {"r2SCAN": -0.637, "HSE06": -0.606, "PBEsol": -0.607}, "r2SCAN": {"without_the_guest": {"stacking": "hexagonal", "neighbours_ang": "3 C at 1.543, 1 C at 1.565", "bader_charge_e": -0.01}, "neighbours_ang": "1 C at 1.923, 3 C at 1.931", "move_off_the_site_ang": 0.05, "bader_charge_e": 0.92, "gap_on_a_mesh_that_misses_the_band_edges_eV": 1.78}}, {"height_ang": -1.3, "segregation_energy_eV": {"r2SCAN": -0.498, "HSE06": -0.466, "PBEsol": -0.453}, "r2SCAN": {"without_the_guest": {"stacking": "cubic", "neighbours_ang": "4 C at 1.542", "bader_charge_e": 0.01}, "neighbours_ang": "1 C at 1.924, 3 C at 1.948", "move_off_the_site_ang": 0.02, "bader_charge_e": 0.97, "gap_on_a_mesh_that_misses_the_band_edges_eV": 1.82}}, {"height_ang": -2.84, "segregation_energy_eV": {"r2SCAN": 0.174}, "r2SCAN": {"without_the_guest": {"stacking": "cubic", "neighbours_ang": "4 C at 1.541", "bader_charge_e": 0.0}, "neighbours_ang": "1 C at 1.919, 3 C at 1.926", "move_off_the_site_ang": 0.01, "bader_charge_e": 0.93, "gap_on_a_mesh_that_misses_the_band_edges_eV": 1.73}}, {"height_ang": -3.35, "segregation_energy_eV": {"r2SCAN": 0.019}, "r2SCAN": {"without_the_guest": {"stacking": "cubic", "neighbours_ang": "4 C at 1.542", "bader_charge_e": 0.0}, "neighbours_ang": "4 C at 1.928", "move_off_the_site_ang": 0.02, "bader_charge_e": 0.94, "gap_on_a_mesh_that_misses_the_band_edges_eV": 1.72}}, {"height_ang": -7.46, "segregation_energy_eV": {"r2SCAN": 0.001}, "r2SCAN": {"without_the_guest": {"stacking": "cubic", "neighbours_ang": "4 C at 1.541", "bader_charge_e": 0.0}, "neighbours_ang": "4 C at 1.928", "move_off_the_site_ang": 0.02, "bader_charge_e": 0.94, "gap_on_a_mesh_that_misses_the_band_edges_eV": 1.66}}, {"height_ang": -9.01, "role": "the reference", "stands_at_eV": 0.0, "r2SCAN": {"without_the_guest": {"stacking": "cubic", "neighbours_ang": "4 C at 1.541", "bader_charge_e": 0.0}, "neighbours_ang": "4 C at 1.928", "move_off_the_site_ang": 0.02, "bader_charge_e": 0.94, "gap_on_a_mesh_that_misses_the_band_edges_eV": 1.66}}], "clean_fault_r2SCAN": {"energy_mJ_per_m2": 122, "expansion_along_the_normal_ang": 0.028, "volume_for_each_site_ang3": 5.65}, "perfect_crystal_r2SCAN": {"space_group": "Fd-3m (227)", "unstrained_cell_to_which_the_indices_refer": {"a_ang": 3.56, "b_ang": 3.56, "c_ang": 3.56, "alpha": 90.0, "beta": 90.0, "gamma": 90.0}, "bulk_modulus_at_fixed_shape_and_sites_GPa": 452, "unstrained_gap_eV": 4.36}, "structures_r2SCAN": {"about": "The atoms are those nearest the guest, in Å from it, with z along the fault's normal.", "cell_ang": [[7.551, -4.36, 0.0], [0.0, 8.72, 0.0], [0.0, 0.0, 37.051]], "at_a_height_of_-0.78_ang": ["Tl 0.000 0.000 0.000", "C 0.000 0.000 1.923", "C -1.559 0.900 -0.699", "C 0.000 -1.801 -0.699", "C 1.559 0.900 -0.699", "C 1.329 2.228 -0.074", "C 2.594 0.037 -0.074", "C -1.265 -2.265 -0.074", "C 1.265 -2.265 -0.074", "C -2.594 0.037 -0.074", "C -1.329 2.228 -0.074", "C -1.279 0.738 2.144", "C 0.000 -1.477 2.144", "C 1.279 0.738 2.144", "C -1.320 0.762 -2.165", "C 0.000 -1.525 -2.165", "C 1.320 0.762 -2.165"], "at_the_reference": ["Tl 0.000 0.000 0.000", "C 0.000 0.000 1.928", "C 1.565 0.904 -0.672", "C 0.000 -1.807 -0.672", "C -1.565 0.904 -0.672", "C 1.324 2.229 -0.044", "C 2.593 0.032 -0.044", "C -1.268 -2.261 -0.044", "C 1.268 -2.261 -0.044", "C -2.593 0.032 -0.044", "C -1.324 2.229 -0.044", "C -1.276 -0.736 2.144", "C 1.276 -0.736 2.144", "C 0.000 1.473 2.144", "C 1.323 0.764 -2.137", "C 0.000 -1.527 -2.137", "C -1.323 0.764 -2.137"]}, "run_times": ["r²SCAN relaxation of the perfect crystal, in the DFT code (2 atoms): 6 s on 8 vCPUs (AMD EPYC).", "r²SCAN relaxation of a fault, with single points of it and of the perfect crystal, in the DFT code (36 atoms): 49 s on 16 vCPUs (AMD EPYC).", "a search of a guest's sites and forms on the learned potential PET-MAD (432 atoms): 695 s on 32 vCPUs (AMD EPYC).", "r²SCAN runs of the wide cell without a guest, in the DFT code, 2 runs (432 atoms): 41 to 302 s each on 16 vCPUs (AMD EPYC, Intel Xeon 6975P-C).", "r²SCAN relaxation and single point of a guest at one site, in the DFT code, 6 runs (432 atoms): 526 to 891 s each on 16 vCPUs (AMD EPYC, Intel Xeon, Intel Xeon 6975P-C).", "HSE06 single points on r²SCAN's structures, in the DFT code (432 atoms): 106 s on one H100.", "PBEsol search for the perfect crystal's volume, in the DFT code (2 atoms): 3 s on 8 vCPUs (AMD EPYC).", "PBEsol single points on r²SCAN's structures, in the DFT code, 3 runs (432 atoms): 244 to 694 s each on 16 vCPUs (AMD EPYC, Intel Xeon, Intel Xeon 6975P-C)."]}